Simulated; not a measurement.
{"film": "amorphous In–Ga–Zn oxide (In:Ga:Zn = 5:1:3)", "defect": "one added O", "series": "Added O atoms in amorphous In–Ga–Zn oxide (In:Ga:Zn = 5:1:3), from site to site", "method": "Plane-wave PAW DFT in our DFT code, at the one k-point (¼, ¼, ¼) and at the film's own fixed lattice. r²SCAN found the structures, with the middle of a smooth cutoff at 330 eV in the searches and then at 540 eV. HSE06, DD-PBE0 and HISS are single points at those structures, at 510 eV. DD-PBE0 has 1/ε∞ = 0.255 of exact exchange, by the film's calculated ε∞, and HISS is a double range-separated hybrid. An even number of electrons was relaxed without spin, and then tested for a lower magnetic state in r²SCAN, but in the hybrids only at a peroxide's saddles with a narrow gap. \"HSE06, relaxed\" is no single point, but has each structure converged again in HSE06. At each charge DFT relaxed starting structures about the site. Where a first round of those gave a form of the wanted sort, with an even number of electrons, a learned potential proposed more. The lowest form of that sort was taken, which needn't be the lowest in the cell. Where hops were searched, it then settled, step by step, into any lower minimum that it reaches with its charge kept, either over less than 0.2 eV or, if that minimum is no hop away, by a way no higher than its lowest hop. The film wasn't annealed about it. At −2 the added O is an oxide ion like the rest, and is taken to be the one that is left over when all O are matched to the perfect film's sites by the least movement. At 0 two O are bonded, as a peroxide. The first starts lay within about 3.5 Å of the chosen O, and were followed wherever they relaxed to. The charge −1, which has one hole within 4.2 Å of the added O, was searched from their forms. A single hole counts as trapped if two atoms have at least 0.45 of its spin in r²SCAN, by Hirshfeld's moments. r²SCAN tends to spread a hole, and to distort the film too little about it. It may find none where a hybrid would, and the hybrids' single points may bind one too weakly. That, or a missed form, would make the correlation energy U too low. So a hole was also relaxed in HSE06 directly, with the metals pushed back from one O near the defect, and the spin set there. It began from r²SCAN's lowest minimum, or from the form with no hole, and r²SCAN's starts may include its result. In \"HSE06, relaxed\", levels and comparisons between sites take the lower of the two forms, unless that hole went over 4.2 Å away. Where it's over 0.1 eV the lower, those comparisons leave out the other methods' values that involve this charge, as a film's means always do. They leave out those values in every method where HSE06's hole didn't stay at the defect, and r²SCAN's lies over 0.2 eV above one that spread or went elsewhere. A hop moves the defect by over 1.5 Å, or changes which anions are bonded to each other. It keeps its charge all the way, and in r²SCAN has a barrier back of at least 0.15 eV. Ways on which the charge leaves for a band weren't aimed at, and don't count. An oxide ion often moves by pushing on the next, so any O within 3 Å of it may make that move. But where the spare's own place moves no more than 1.5 Å, it's called a rearrangement, and isn't ranked among the ion's hops. A peroxide's paths were searched without spin, so a lower one on which its two holes part would be missed. A hop's barrier is r²SCAN's highest saddle over the start, with no zero-point energy or correction for images. Where it has several, those within 0.1 eV of that one were tested too, and some lower ones, as where its prefactor is large. So was every saddle at which a peroxide's bond is over 1.6 Å long, or shared with a third O, as the hybrids raise those. Its rate adds the waiting time over any of them that lengthens the wait by a quarter or more in some method. An untested one may still be the slowest. A rate is along that one way, and counts no time in any minimum but the start. A hop's end may fall further. A single hop may be undone, so these aren't the activation energies of diffusion. Climbing-image nudged elastic bands (NEBs) ran towards the likeliest neighbouring minima. A saddle was sought at each hump, and any that converged was relaxed down both sides, until saddles, or NEBs with no hump, joined the two ends, or a few rounds had run. The lowest hops found are given, with each sort of end in turn. Rates are from harmonic transition-state theory with quantum modes and no thermal expansion, times Skodje and Truhlar's tunnelling factor for a parabolic barrier. A prefactor is one saddle's rate divided by exp(−barrier/kT), so it includes the zero-point energy, which the barrier leaves out. Every method's rate has r²SCAN's prefactor, in which any other mode within 15 cm⁻¹ of zero counts as 15. The modes are the whole cell's, at the lower cutoff. Structures and charges are r²SCAN's. A way that was still unjoined after a few rounds of NEBs was dropped, unless those put it under every joined hop, in which case more were run. In, Ga and Zn count as bonded to O, F or N within 2.65, 2.35 and 2.5 Å, and to Cl within 0.35 more. Two anions are bonded within 2.1 Å, or 2.3 with Cl. A metal's count of O leaves out an added O₂. Its bond to O is broken or made if it passes that length by 0.15 Å on both sides.", "film's_making": "The film is modelled by 6 cubic, periodic and stoichiometric cells of 168 atoms, with no surface and no hydrogen of their own. A learned potential cooled each from a melt, at 10 K/ps from 1,900 to 700 K, at no pressure. 2 more of this film's cells were dropped for beginning to crystallise. r²SCAN relaxed the cells to zero pressure, though a cube keeps a shear stress of about 1 GPa, and aged them: it put a vacancy (neutral, and +2) or a proton at each O, or a hydride beside each metal atom, relaxed, undid that and relaxed again, and kept any form that was over 0.04 eV lower with no O–O or metal–metal bond. A wider search can still find lower ones. A sputtered or ALD film isn't made so, and its structure may differ.", "known_errors": "At 14 sites of seven such defects in two compositions, r²SCAN's search was repeated with about twice the starts and paths. Two, of F and Cl in an O's place, found lower starts and hadn't ended. Of the others' 14 lowest barriers, eight stayed within 0.05 eV, and six fell, by 3 to 23%, so a lower hop is often missed. Converged again in cells four times as large, in r²SCAN at the lower cutoff, 13 barriers moved by 0.06 eV (root mean square; 4% of their mean), and one of them by about 20%. Another, which moves 26 atoms, didn't converge there. At the same structures, 94 r²SCAN barriers, none of them O₂'s, differed in VASP by 0.05 eV (root mean square; 4% of their mean), and the oxide ion's by 9%. Against the RPA at the same structures, 131 barriers of F, Cl, N₂ and the oxide ion differed by 8% in r²SCAN, 4% in HSE06, 5% in DD-PBE0 and 14% in HISS (root mean squares, over their mean of 1.3 eV). But 31 of a peroxide were on average 5% under the RPA's in r²SCAN, and 28% over it in HSE06, 33% in DD-PBE0 and 55% in HISS. These defects' prefactors weren't tested, and nor was the harmonic approximation.", "lab_check": "We know of no measured barrier or rate that is surely this defect's, so these values are unchecked.", "cell": {"atoms": "In40 Ga8 Zn24 O96", "side_Å": 12.89, "film's_density_g/cm³": 6.31}, "site": "cell 1, site 108, an O that was chosen at random, apart from its cell's others", "charges": [{"charge": "−2", "start": {"it_is": "an oxide ion", "its_anions": [{"atom": "O", "its_metals_(and_how_many_O_each_has)": "Ga at 2.02 Å (5 O), Zn at 2.03 Å (5 O), Zn at 2.13 Å (4 O), In at 2.16 Å (6 O)", "Bader_charge_e": -1.29}]}, "other_charges'_lowest_forms,_with_electrons_at_the_conduction_edge": {"0": {"away_Å": 6.7, "over_this_start,_with_that_move_but_no_barrier_eV": {"r²SCAN": 1.42, "HSE06": 1.7, "DD-PBE0": 2.35, "HISS": 2.52, "HSE06, relaxed": 1.78}}, "−1": {"away_Å": 0.6, "over_this_start,_with_that_move_but_no_barrier_eV": {"r²SCAN": 0.7, "HSE06": 1.02, "DD-PBE0": 1.35, "HISS": 1.48, "HSE06, relaxed": 1.07}}}, "search": "22 relaxations at neighbouring places, 22 NEBs and 21 saddles, some of which may be the same", "hops": [{"hop": "the spare oxide ion moves on", "the_spare's_place_moves,_whichever_O_takes_it,_by_Å": 3.6, "saddles_on_the_way": 2, "film's_change": {"furthest_move": "O by 1.65 Å", "move_over_0.5_Å": "3 O and 1 Zn", "bonds_broken": "2 In–O and 2 Zn–O", "bonds_made": "2 In–O and 3 Zn–O"}, "saddle": {"its_unstable_mode_moves_most": "O", "moving_O's_metals": "Zn at 1.92 Å (4 O), Zn at 1.93 Å (4 O), Ga at 1.95 Å (5 O)", "atoms_within_3.5_Å_of_the_moving_O_xyz": "O 0.00 0.00 0.00; Zn 0.14 -1.83 0.55; Zn 0.83 -0.35 -1.71; Ga -0.93 0.96 1.43; O 0.56 0.55 2.51; O -1.18 2.42 0.18; Zn 2.00 1.25 1.33; O 0.54 -2.31 -1.34; O -0.84 0.20 -2.72; O -2.36 -0.14 1.92; In -1.59 2.16 -1.85; O 1.88 -2.26 1.60; O 0.98 2.70 -1.78; In -2.34 -1.18 -2.23; O -1.06 -2.82 1.71", "imaginary_wavenumber_cm⁻¹": 125}, "end": {"it_is": "an oxide ion", "its_anions": [{"atom": "O", "its_metals_(and_how_many_O_each_has)": "Ga at 1.87 Å (5 O), In at 2.13 Å (6 O), Zn at 2.17 Å (5 O), Zn at 2.39 Å (5 O)", "Bader_charge_e": -1.33}]}, "end_over_the_start_eV": {"r²SCAN": 0.49, "HSE06": 0.51, "DD-PBE0": 0.51, "HISS": 0.55, "HSE06, relaxed": 0.52}, "barrier_eV": {"r²SCAN": 0.73, "HSE06": 0.78, "DD-PBE0": 0.78, "HISS": 0.83, "HSE06, relaxed": 0.78}, "barrier's_range_across_methods": {"eV": 0.1, "percent_of_their_mean": 13}, "zero-point_change_eV": -0.03, "rates": {"100 °C": {"prefactor_THz": 16.0, "log10_of_the_rate_per_second": {"r²SCAN": 3.4, "HSE06": 2.6, "DD-PBE0": 2.6, "HISS": 2.0, "HSE06, relaxed": 2.6}, "range_in_decades": 1.4}, "250 °C": {"prefactor_THz": 15.0, "log10_of_the_rate_per_second": {"r²SCAN": 6.2, "HSE06": 5.6, "DD-PBE0": 5.6, "HISS": 5.2, "HSE06, relaxed": 5.6}, "range_in_decades": 1.0}, "400 °C": {"prefactor_THz": 14.0, "log10_of_the_rate_per_second": {"r²SCAN": 7.7, "HSE06": 7.3, "DD-PBE0": 7.3, "HISS": 6.9, "HSE06, relaxed": 7.3}, "range_in_decades": 0.8}}}, {"hop": "the spare oxide ion moves on", "the_spare's_place_moves,_whichever_O_takes_it,_by_Å": 4.25, "saddles_on_the_way": 1, "film's_change": {"furthest_move": "O by 2.41 Å", "move_over_0.5_Å": "4 O and 2 Zn", "bonds_broken": "1 In–O, 1 Ga–O and 2 Zn–O", "bonds_made": "1 In–O, 2 Ga–O and 2 Zn–O"}, "saddle": {"its_unstable_mode_moves_most": "O", "moving_O's_metals": "Zn at 1.86 Å (4 O), Zn at 1.96 Å (4 O), Ga at 2.35 Å (5 O), In at 2.50 Å (6 O)", "atoms_within_3.5_Å_of_the_moving_O_xyz": "O 0.00 0.00 0.00; Zn 0.09 0.26 1.84; Zn 0.89 1.33 -1.13; Ga 1.67 -1.41 -0.86; In -2.20 0.67 -1.00; O 1.34 -0.21 -2.21; O -0.86 2.20 -1.57; O -1.59 -0.85 -2.39; O -1.21 -0.87 2.82; O -3.12 -0.91 -0.01; O 1.86 -0.37 2.70; O 1.19 -3.10 -0.04; O 0.51 2.10 2.57", "imaginary_wavenumber_cm⁻¹": 162}, "end": {"it_is": "an oxide ion", "its_anions": [{"atom": "O", "its_metals_(and_how_many_O_each_has)": "Ga at 1.90 Å (5 O), Zn at 1.93 Å (4 O), In at 2.05 Å (7 O)", "Bader_charge_e": -1.27}]}, "end_over_the_start_eV": {"r²SCAN": 1.33, "HSE06": 1.32, "DD-PBE0": 1.32, "HISS": 1.37, "HSE06, relaxed": 1.31}, "barrier_eV": {"r²SCAN": 1.51, "HSE06": 1.56, "DD-PBE0": 1.56, "HISS": 1.66, "HSE06, relaxed": 1.55}, "barrier's_range_across_methods": {"eV": 0.16, "percent_of_their_mean": 10}, "zero-point_change_eV": -0.01, "rates": {"100 °C": {"prefactor_THz": 4.8, "log10_of_the_rate_per_second": {"r²SCAN": -7.7, "HSE06": -8.3, "DD-PBE0": -8.4, "HISS": -9.8, "HSE06, relaxed": -8.3}, "range_in_decades": 2.1}, "250 °C": {"prefactor_THz": 4.7, "log10_of_the_rate_per_second": {"r²SCAN": -1.8, "HSE06": -2.3, "DD-PBE0": -2.4, "HISS": -3.3, "HSE06, relaxed": -2.3}, "range_in_decades": 1.5}, "400 °C": {"prefactor_THz": 4.7, "log10_of_the_rate_per_second": {"r²SCAN": 1.4, "HSE06": 1.0, "DD-PBE0": 1.0, "HISS": 0.2, "HSE06, relaxed": 1.1}, "range_in_decades": 1.2}}}], "barriers_of_the_other_hops_that_were_found,_in_r²SCAN_at_the_lower_cutoff_eV": [1.59, 1.78], "notes": ["In r²SCAN, another charge's lowest form lies under the top of every hop that was found, so it may sooner change its charge. Doing so in place may take more."]}, {"charge": "0", "start": {"it_is": "a peroxide ion", "bonds": ["O–O at 1.479 Å"], "its_anions": [{"atom": "O", "its_metals_(and_how_many_O_each_has)": "Zn at 2.02 Å (4 O), Zn at 2.10 Å (5 O), In at 2.23 Å (6 O)", "Bader_charge_e": -0.73}, {"atom": "O", "its_metals_(and_how_many_O_each_has)": "Zn at 2.00 Å (4 O), In at 2.31 Å (6 O)", "Bader_charge_e": -0.69}]}, "other_charges'_lowest_forms,_with_electrons_at_the_conduction_edge": {"−1": {"away_Å": 6.4, "over_this_start,_with_that_move_but_no_barrier_eV": {"r²SCAN": -0.73, "HSE06": -0.68, "DD-PBE0": -1.0, "HISS": -1.04, "HSE06, relaxed": -0.71}}, "−2": {"away_Å": 6.7, "over_this_start,_with_that_move_but_no_barrier_eV": {"r²SCAN": -1.42, "HSE06": -1.7, "DD-PBE0": -2.35, "HISS": -2.52, "HSE06, relaxed": -1.78}}}, "search": "36 relaxations at neighbouring places, 22 NEBs and 25 saddles, some of which may be the same", "hops": [{"hop": "the O–O bond passes to another pair of O", "saddles_on_the_way": 1, "film's_change": {"furthest_move": "O by 1.15 Å", "move_over_0.5_Å": "1 O and 1 Zn", "bonds_broken": "2 Zn–O", "bonds_made": "1 In–O and 3 Zn–O"}, "saddle": {"its_unstable_mode_moves_most": "O", "bonds": ["O–O at 1.939 Å", "O–O at 1.919 Å"], "its_anions": [{"atom": "O", "its_metals_(and_how_many_O_each_has)": "Zn at 1.98 Å (4 O), Zn at 2.01 Å (4 O), In at 2.17 Å (6 O), Zn at 2.40 Å (5 O)", "Bader_charge_e": -1.04}, {"atom": "O", "its_metals_(and_how_many_O_each_has)": "In at 2.09 Å (5 O), In at 2.15 Å (5 O), In at 2.25 Å (6 O)", "Bader_charge_e": -1.03}, {"atom": "O", "its_metals_(and_how_many_O_each_has)": "Zn at 1.99 Å (5 O), In at 2.24 Å (6 O)", "Bader_charge_e": -0.68}], "moving_O's_metals": "Zn at 1.99 Å (5 O), In at 2.24 Å (6 O)", "atoms_within_3.5_Å_of_the_moving_O_xyz": "O 0.00 0.00 0.00; O 0.95 1.65 -0.26; O -1.01 -1.58 0.50; Zn 0.06 -0.02 1.99; In -1.40 0.74 -1.58; In 1.87 0.51 -1.83; O 1.93 0.33 2.25; O -1.54 -1.32 -2.36; O 0.24 1.19 -2.87; O -1.63 0.30 2.70; In 2.79 -1.39 0.91; In -2.84 -0.81 1.38; O -3.25 0.57 -0.29; O -1.54 2.82 -0.84; Zn -1.68 -2.72 -1.01; In 2.53 1.94 1.08; Zn -0.18 -2.94 1.67; O 2.17 -1.57 -2.12; O 3.42 0.36 -0.12", "imaginary_wavenumber_cm⁻¹": 325}, "end": {"it_is": "a peroxide ion", "bonds": ["O–O at 1.489 Å"], "its_anions": [{"atom": "O", "its_metals_(and_how_many_O_each_has)": "In at 2.13 Å (5 O), In at 2.23 Å (6 O), In at 2.28 Å (6 O)", "Bader_charge_e": -0.75}, {"atom": "O", "its_metals_(and_how_many_O_each_has)": "Zn at 2.02 Å (5 O), In at 2.22 Å (6 O), In at 2.47 Å (6 O)", "Bader_charge_e": -0.69}]}, "end_over_the_start_eV": {"r²SCAN": 0.28, "HSE06": 0.17, "DD-PBE0": 0.16, "HISS": -0.01, "HSE06, relaxed": 0.18}, "barrier_eV": {"r²SCAN": 0.85, "HSE06": 1.11, "DD-PBE0": 1.14, "HISS": 1.26, "HSE06, relaxed": 1.11}, "barrier's_range_across_methods": {"eV": 0.41, "percent_of_their_mean": 37}, "zero-point_change_eV": 0.01, "rates": {"100 °C": {"prefactor_THz": 1.3, "log10_of_the_rate_per_second": {"r²SCAN": 0.6, "HSE06": -2.9, "DD-PBE0": -3.2, "HISS": -4.8, "HSE06, relaxed": -2.9}, "range_in_decades": 5.5}, "250 °C": {"prefactor_THz": 1.4, "log10_of_the_rate_per_second": {"r²SCAN": 3.9, "HSE06": 1.4, "DD-PBE0": 1.2, "HISS": 0.0, "HSE06, relaxed": 1.4}, "range_in_decades": 3.9}, "400 °C": {"prefactor_THz": 1.4, "log10_of_the_rate_per_second": {"r²SCAN": 5.8, "HSE06": 3.8, "DD-PBE0": 3.7, "HISS": 2.7, "HSE06, relaxed": 3.8}, "range_in_decades": 3.0}}}], "barriers_of_the_other_hops_that_were_found,_in_r²SCAN_at_the_lower_cutoff_eV": [1.18, 1.63, 1.9, 1.9, 1.94, 1.97, 2.73], "notes": ["In r²SCAN, HSE06, DD-PBE0, HISS and relaxed HSE06, another charge's lowest form lies under the top of every hop that was found, so it may sooner change its charge in a film that has free electrons. Doing so in place may take more."]}], "note_on_the_runs": "A run of rough relaxations has up to four, with the time of all and the steps of the longest.", "run_times": ["rough r²SCAN relaxations of a search, in our DFT code, 15 runs (169 atoms): 472 to 2,140 s each on 4 vCPUs (AMD EPYC, Intel Xeon).", "rough r²SCAN bands, with their saddles and descents, in our DFT code, 44 runs (169 atoms): 216 to 6,227 s each on 4 vCPUs (AMD EPYC, Intel Xeon).", "r²SCAN saddle search and single point, in our DFT code, 3 runs (169 atoms): 366 to 606 s each on 8 vCPUs (Intel Xeon).", "single points in HSE06, DD-PBE0, HISS, with the search for lower states, in our DFT code, 5 runs (169 atoms): 889 to 1,770 s each on 16 vCPUs (AMD EPYC, Intel Xeon).", "HSE06 saddle search and single point, in our DFT code (169 atoms): 38 s on one H100.", "r²SCAN relaxation and single point, in our DFT code, 3 runs (169 atoms): 186 to 498 s each on 8 vCPUs (AMD EPYC, Intel Xeon).", "HSE06 relaxation and single point, in our DFT code, 3 runs (169 atoms): 476 to 1,170 s each on 16 vCPUs (AMD EPYC, Intel Xeon).", "the whole cell's rough r²SCAN force constants, by finite differences, in our DFT code, 5 runs (169 atoms): 181 to 230 s each on one H100.", "HSE06 saddle search and single point, in our DFT code, 2 runs (169 atoms): 1,944 to 1,987 s each on 16 vCPUs (Intel Xeon).", "single points in HSE06, DD-PBE0, HISS, with the search for lower states, in our DFT code (169 atoms): 45 s on one H100."]}